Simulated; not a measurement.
{"property": "local vibrational modes of a defect", "host": "monoclinic ZrO₂", "formula": "ZrO2", "defect": "Ge on a site of Zr paired with N on a site of O", "symbol": "Ge_Zr–N_O", "charge": "-1", "space_group_of_the_host": "P2_1/c", "series": ["Local modes of N on a site of O paired with another defect, in monoclinic ZrO₂", "Local modes of Ge_Zr–N_O in monoclinic ZrO₂, by charge", "Local modes of Ge_Zr–N_O(-1) across hosts"], "method": "Every value is calculated by DFT, and not measured, in the plane-wave PAW program VASP 6.6.1, and is in the meta-GGA r²SCAN unless it's under another method's name. The cell has 72 sites, on the lattice of r²SCAN in our DFT code, with one mean-value k-point, a cutoff of 500 eV and the PAW files Ge_d, N_GW_new, O_GW_new and Zr_sv_GW. Its charge has a uniform background, and its forces no correction for that. Each run began with a rough one in PBEsol, from neutral atoms, whose mismatch in charge can set off a BRMIX warning there. The form and spin that it starts from were the lowest at this charge in HSE06, in a search of many sites, shapes and spins in our DFT code, on an earlier build, in which this charge is stable for some Fermi levels. That leaves out states whose carrier spreads into the host's bands. Such a search misses a lower form in about 4% of cases. r²SCAN relaxed that start, and moved the light atom (N#1) by ±0.02 Å along three axes. The other force constants began as the perfect supercell's in r²SCAN, with guessed springs for new bonds. Those that a local mode needs were then calculated, by further moves along it, until at least 95% of it lay along calculated moves. That analysis is by our own code. To compare methods, the screened hybrid HSE06 and the GGAs PBEsol and RPBE were each set to relax the defect in that cell, and to move one light atom there along its stiffest axis. All keep that one lattice. Each method's own would change its values. There is no dispersion term, spin–orbit coupling, temperature or zero-point expansion of the lattice.", "lab_check": "For modes of heavier atoms, r²SCAN passed a check against 45 measured lines in semiconductors, with none in an oxide. It found no mode for one. Its harmonic values of the rest were 2.0% off on average and 9% at worst, and its changes between defects in one host were 8% off, with the right sign in 269 of the 270 that were over 3%. HSE06 was about 2% off, and PBEsol and RPBE 3 to 4% too low. Over both H and heavier atoms, 45 isotope shifts were 4.6% off. Most of the measured lines were read in abstracts, reviews and tables, and no mode in a gap of the host's bands was among them.", "known_error": "In 95 defects in oxides, nitrides and other crystals with wide gaps, a cell of about twice this size changed local modes by 0.5% on average and 2.6% at most, but for one that relaxed otherwise. A 2×2×2 k-mesh changed those of about 120 defects by 0.2% on average and 3% at most. Harder PAW files at 950 eV changed 115 defects' modes by 0.5% on average and 7% at most. Moving every atom changed three defects' by at most 0.2%. A mode near a band's edge can count as local in one cell and not in another, and one can be missed if it's weakly localised, above all in a gap, or if it lies mostly on a displaced neighbour. Under 1,000 cm⁻¹ HSE06's values, which come from its forces, are now and then rough. ", "definitions": "A local mode here lies outside the perfect crystal's phonon bands (over 1% above their top, or in a gap and 2.5% clear of them), and has at least 30% of its kinetic energy on the light atoms and their neighbours. The defect's other atoms may have modes of their own, which are given apart, and only where they were calculated and lie over 2% above the bands. The point group is that of the atoms within about 3 Å of the defect, to 0.05 Å. Modes that it makes degenerate are given as one, at their mean, since the cell's shape and its k-points can split them, and can lower the point group too. Wavenumbers are harmonic unless they're called anharmonic, and are for each element's commonest isotope. Whether a mode shows in infrared absorption or Raman scattering isn't calculated. A light atom's force constants and own wavenumbers are with every other atom held, along its three principal axes, and aren't lines of a spectrum. Its quartiles are those of the wavenumbers among which its kinetic energy along that axis is shared once all atoms move. Inside the host's bands these are rough, since they rest mostly on the perfect crystal's force constants, and are no sharp lines. A small v is a vacancy.", "structure_in_r²SCAN": {"shape": "One Ge lies 0.38 Å from a 7-fold site of Zr, with 3 O at 1.80 to 1.91 Å and 1 N at 1.86 Å. One N lies 0.32 Å from a 4-fold site of O, with 1 Ge at 1.86 Å, 3 Zr at 2.22 to 2.45 Å and 5 O at 2.67 to 2.86 Å. Those two atoms are 1.86 Å apart.", "point_group": "C1", "atoms_Å": {"N#1": "0.000 0.000 0.000", "Ge#2": "-0.943 -1.081 -1.184", "Zr#3": "1.579 1.290 -0.877", "Zr#4": "1.164 -0.848 1.742", "Zr#5": "-1.022 1.776 1.347", "O#6": "2.358 0.683 1.043", "O#7": "0.700 -2.528 0.603", "O#8": "0.595 0.418 -2.596"}, "largest_force_left_eV/Å": 0.01}, "electrons_in_r²SCAN": {"net_spin_μB": 0, "least_gap_within_one_spin_at_the_k_point_eV": 3.64, "energies_of_other_net_spins_above_it_unrelaxed_eV": {"2 μB": 3.54}}, "top_of_the_host's_phonon_bands_in_r²SCAN": "806 cm⁻¹, from the force constants of a perfect cell of 144 sites. Those lack the long-range field of the longest longitudinal optical waves, which may lie higher, or in a gap. Without that field a gap among the optical bands can also close, and a mode in it then isn't listed.", "local_modes": "In r²SCAN none was found about N#1, whose motion is shared among the host's own modes, or only weakly localised.", "light_atoms_in_r²SCAN": [{"atom": "N#1", "neighbours_Å": {"Ge#2": 1.86, "Zr#3": 2.22, "Zr#4": 2.26, "Zr#5": 2.453, "O#6": 2.667, "O#7": 2.691, "O#8": 2.696}, "principal_axes": [{"axis": "-0.62 -0.48 -0.62", "force_constant_eV/Å²": 23.0, "own_wavenumber_cm⁻¹": 668, "quartiles_cm⁻¹": [620, 710, 740]}, {"axis": "-0.22 -0.66 0.72", "force_constant_eV/Å²": 13.4, "own_wavenumber_cm⁻¹": 510, "quartiles_cm⁻¹": [410, 530, 570]}, {"axis": "-0.75 0.58 0.31", "force_constant_eV/Å²": 8.93, "own_wavenumber_cm⁻¹": 416, "quartiles_cm⁻¹": [310, 410, 470]}]}], "own_wavenumber_of_N#1_along_its_stiffest_axis": {"by_method_cm⁻¹": {"r²SCAN": 668, "HSE06": 681, "PBEsol": 636, "RPBE": 619}, "methods'_range_as_%_of_their_mean": 9.5}, "bonds_by_method_Å": {"N#1–Ge#2": {"r²SCAN": 1.86, "HSE06": 1.85, "PBEsol": 1.875, "RPBE": 1.918}}, "host_crystal": {"primitive_cell_Å": ["5.1534 0.0000 -0.0098", "0.0000 5.2249 0.0000", "-0.8617 0.0000 5.2606"], "supercell_matrices": {"72 sites": [[-1, 1, 1], [-1, -1, 1], [1, 0, 2]]}}, "run_times": ["r²SCAN relaxation, force constants and local modes, in VASP, in the small cell (72 atoms): 1,153 s on 16 vCPUs (AMD EPYC).", "HSE06 relaxation and displacements, in VASP, in the small cell (72 atoms): 2,112 s on 32 vCPUs (Intel Xeon).", "PBEsol relaxation and displacements, in VASP, in the small cell (72 atoms): 453 s on 16 vCPUs (AMD EPYC).", "RPBE relaxation and displacements, in VASP, in the small cell (72 atoms): 959 s on 16 vCPUs (Intel Xeon).", "r²SCAN single point at another spin, in VASP, in the small cell (72 atoms): 177 s on 16 vCPUs (AMD EPYC)."]}